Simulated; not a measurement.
{"material": "P-43m Cu₃TaSe₄(110) on R-3m Ba₃V₂O₈(01-12)", "family": "junctions of semiconductors and insulators", "design": {"substrate": "Ba3V2O8", "film": "Cu3TaSe4", "fit": 1}, "method": "One abrupt interface between two stoichiometric slabs in vacuum, at 0 K, with the film strained to the substrate. Indices are on the axes of each space group's standard setting. Each crystal was relaxed beforehand in r²SCAN+rVV10 in VASP. The learned potential PET-MAD ranked its faces and endings, and with D3 chose the arrangement, and but for magnetic metals and some other magnets set the film's thinning and inner displacements and each slab's far face, which DFT holds as they are. r²SCAN+rVV10 in our DFT code (PAW, 480 eV, dipole correction) relaxed up to 6 Å on each side of the interface, and the same atoms of each slab alone, for up to three pairs of endings. The values are those of the pair with the highest work of separation less the cost of its two cuts, which is the potential's less what the bare slabs gain in DFT. That pair's bare film is then compared, by its shape, with a table, made once beforehand, of the substrates that this library's calculations relaxed for the same cut of its face. Here the most like of them lies clearly above the lowest in a cell that tiles this one, of those with no more paired anions. So the film is also started from that lowest slab, strained to fit, and relaxed and run in the same way as the search's. It ends 0.12 J/m² lower, so the work of separation, the film's bare levels and the dipole are that film's. The field that carries the film's band edges to the interface in the joined cell is still fitted with the search's own film. Band edges are those of the unstrained bulk crystals in HSE06, plus any spin–orbit shift, lined up by the atoms' potentials in each slab's middle, and followed to the interface along any field there. The spin–orbit shifts of Ba₃V₂O₈ and Cu₃TaSe₄ are from r²SCAN in VASP.", "check_against_measurements": {"summary": "The valence offsets were compared with published measurements on 103 pairs, whatever face was measured, and the conduction offsets on 40, many of them derived from measured gaps. They were 0.91 and 0.93 eV off (root mean square). Half of the valence offsets were within 0.38 eV, but 19 missed by over 1 eV, and the worst by 3.9 eV. Sorted afterwards, those with a face that is said to be made neutral by a partly filled plane, or with a warning of a field, did no better than predicting no change, and those with a gap of over 6 eV were about 1.2 eV off. The work and the dipole are unchecked. About a fifth of the library was added after this comparison: most of its magnets, ordered alloys and semimetals, every crystal of over 24 atoms, and those with Pr, Nd or a noble gas.", "properties": {"valence offset": {"bar": "missed, with a mean error in a change of 0.92 eV, against a bar of 0.35 and 1.76 for predicting no change", "least_change_taken_as_resolved": "0.95 eV"}, "conduction offset": {"bar": "missed, with a mean error in a change of 0.70 eV, against a bar of 0.35 and 1.42 for predicting no change", "least_change_taken_as_resolved": "0.95 eV"}}}, "known_limit": "Our DFT code often warns that a k-mesh, which is shifted off Γ, lacks the crystal's symmetry. For 107 bulk crystals with that warning, the HSE06 gaps were within 0.1 eV of VASP's. Its effect on the slabs is untested.", "warnings": ["Nothing tests how far the two crystals would react in time, or whether this interface could be grown. Other faces, endings or oxygen contents can give very different values."], "caution": "Some of these results are doubtful; see the notes after them.", "substrate": {"formula": "Ba3V2O8", "space_group": "R-3m", "lattice_lengths_A": [5.751, 5.751, 21.286], "face": "(01-12)", "cells_in_the_ending": 1, "outer_planes_before_relaxing": "BaO, O at 0.5 Å, V at 1.2 Å, BaO₄ at 2.1 Å", "on_the_relaxed_bare_face": "each element's outermost atom lies at a depth of 0.0 Å for O, 0.5 Å for Ba and 1.3 Å for V", "hse06_gap_eV": 5.34, "r2scan_rvv10_gap_without_spin_orbit_coupling_eV": 4.16, "spin_orbit_coupling_included": true, "bare_ionisation_energy_eV": 6.83, "bare_electron_affinity_eV": 1.49}, "film": {"formula": "Cu3TaSe4", "space_group": "P-43m", "lattice_lengths_A": [5.619, 5.619, 5.619], "face": "(110)", "cells_in_the_ending": 1, "outer_planes_before_relaxing": "CuSe, CuTaSe₂ at 2.0 Å (the cut goes through a plane of Cu₂Se₂, and leaves it partly filled, with CuSe)", "on_the_relaxed_bare_face": "each element's outermost atom lies at a depth of 0.0 Å for Se, 1.9 Å for Ta and 1.9 Å for Cu", "note": "The lattice lengths are the unstrained crystal's, and the bare levels the strained film's.", "hse06_gap_eV": 2.39, "r2scan_rvv10_gap_without_spin_orbit_coupling_eV": 1.74, "spin_orbit_coupling_included": true, "bare_ionisation_energy_eV": 7.16, "bare_electron_affinity_eV": 4.76}, "fit": "1 cell of Cu₃TaSe₄(110) on 1 of Ba₃V₂O₈(01-12), with [001] along [2-1-10], in 45.0 Å² and 92 atoms; the film is strained by +2.3% and −1.4% in the plane and +0.1% along its normal", "values": {"valence_offset_eV": 2.21, "conduction_offset_eV": -0.73, "work_of_separation_J_per_m2": 0.8, "shortest_distance_across_A": 1.97, "interface_dipole_eV": 2.54, "alignment": "straddling (type I), with the lower conduction edge in Cu₃TaSe₄ and the higher valence edge in Cu₃TaSe₄"}, "standard_errors": {}, "definitions": {"valence_offset_eV": "The film's valence edge less the substrate's.", "conduction_offset_eV": "The film's conduction edge less the substrate's.", "work_of_separation_J_per_m2": "The energy to part the interface into two relaxed slabs, with the film still strained.", "shortest_distance_across_A": "The shortest distance between an atom of the substrate and one of the film.", "interface_dipole_eV": "How far joining raises the film's levels against the substrate's, from where a common vacuum level puts them."}, "search": ["the learned potential PET-MAD, with D3's dispersion, relaxed 32 placings, and has a work of separation of 0.97 J/m² for this one, against its own bare slabs", "Ba₃V₂O₈ ends, before relaxing and in one cell of its face, in BaO, O at 0.5 Å, V at 1.2 Å, BaO₄ at 2.1 Å", "Cu₃TaSe₄ ends, before relaxing and in one cell of its face, in CuSe, CuTaSe₂ at 2.0 Å (the cut goes through a plane of Cu₂Se₂, and leaves it partly filled, with CuSe)"], "other_endings": [], "bonding": "shortest distance across 1.97 Å (Cu–O, the film's atom first); contacts within 1.17 times their covalent radii and 0.7 Å of both atoms' shortest: Cu–O 2.2 per nm² at 1.97 Å, Cu–V 2.2 per nm² at 2.62 Å, Se–Ba 6.7 per nm² at 3.43–3.84 Å", "structure": {"cell_A": [[5.751, 0.0, 0.0], [0.0, 7.834, 0.0], [0.0, 0.0, 51.84]], "symbols": "O Ba O V O O Ba O O V O Ba O O Ba O V O O Ba O O V O Ba O O Ba O V O O Ba O O V O Ba O O Ba O V O O Ba O O V O Ba O Se Cu Cu Ta Se Se Se Cu Cu Se Cu Ta Se Se Se Cu Cu Se Cu Ta Se Se Se Cu Cu Se Cu Ta Se Se Se Cu Cu Se Cu Ta Se Se Cu Se", "substrate_atoms": 52, "positions_from_the_learned_potential_A": [[5.74, 6.18, 6.58], [2.87, 5.49, 7.15], [5.72, 1.03, 7.39], [5.74, 7.28, 7.87], [1.46, 3.85, 8.68], [4.29, 3.85, 8.68], [2.88, 1.53, 8.91], [4.3, 7.01, 8.84], [1.45, 7.02, 8.82], [0.0, 3.64, 9.56], [0.0, 2.11, 10.32], [2.88, 5.39, 10.66], [5.75, 4.82, 10.8], [2.87, 0.28, 11.24], [0.0, 7.56, 11.39], [2.88, 3.01, 11.73], [2.88, 1.48, 12.46], [4.27, 5.93, 13.15], [1.48, 5.93, 13.15], [0.0, 3.61, 13.29], [1.48, 1.3, 13.44], [4.27, 1.3, 13.44], [2.88, 5.74, 14.13], [2.88, 4.2, 14.85], [5.75, 7.49, 15.14], [2.88, 6.95, 15.35], [0.0, 2.38, 15.75], [2.88, 1.84, 15.96], [0.0, 5.14, 16.25], [0.0, 3.59, 16.97], [1.4, 0.2, 17.66], [4.35, 0.2, 17.66], [2.88, 5.72, 17.81], [4.35, 3.41, 17.95], [1.4, 3.41, 17.95], [0.0, 0.02, 18.64], [5.73, 6.33, 19.39], [2.88, 1.77, 19.62], [0.03, 1.23, 19.86], [2.82, 4.51, 20.31], [5.71, 3.96, 20.5], [2.79, 7.23, 20.81], [2.83, 5.69, 21.56], [4.07, 2.17, 22.06], [1.26, 2.54, 22.47], [0.06, 7.79, 22.18], [1.4, 5.48, 22.48], [4.31, 5.47, 22.42], [2.77, 2.06, 23.16], [2.5, 0.46, 23.64], [5.64, 4.09, 24.23], [3.22, 2.95, 24.6], [4.83, 7.33, 45.26], [3.56, 1.36, 44.76], [0.46, 7.09, 43.26], [3.33, 7.05, 43.32], [1.88, 1.25, 43.15], [1.89, 5.12, 43.33], [4.76, 3.14, 41.27], [3.24, 5.07, 41.32], [3.36, 1.15, 41.24], [4.74, 7.0, 41.32], [0.46, 3.15, 39.29], [3.33, 3.14, 39.29], [1.9, 5.12, 39.29], [1.89, 1.17, 39.29], [4.77, 7.06, 37.3], [3.32, 1.18, 37.3], [3.32, 5.1, 37.3], [4.77, 3.14, 37.31], [0.46, 7.06, 35.31], [3.33, 7.06, 35.31], [1.9, 1.2, 35.31], [1.89, 5.08, 35.32], [4.77, 3.14, 33.32], [3.32, 5.1, 33.33], [3.32, 1.18, 33.32], [4.77, 7.06, 33.33], [0.46, 3.15, 31.34], [3.33, 3.14, 31.34], [1.9, 5.12, 31.34], [1.89, 1.17, 31.34], [4.75, 7.0, 29.37], [3.36, 1.14, 29.4], [3.27, 5.07, 29.31], [4.77, 3.13, 29.36], [0.54, 7.05, 27.49], [3.39, 7.08, 27.33], [1.92, 1.21, 27.46], [1.98, 5.11, 27.25], [3.24, 1.16, 25.51], [4.96, 7.3, 25.48]], "relaxed_positions_A": [[5.74, 6.18, 6.58], [2.87, 5.49, 7.15], [5.72, 1.03, 7.39], [5.74, 7.28, 7.87], [1.46, 3.85, 8.68], [4.29, 3.85, 8.68], [2.88, 1.53, 8.91], [4.3, 7.01, 8.84], [1.45, 7.02, 8.82], [0.0, 3.64, 9.56], [0.0, 2.11, 10.32], [2.88, 5.39, 10.66], [5.75, 4.82, 10.8], [2.87, 0.28, 11.24], [0.0, 7.56, 11.39], [2.88, 3.01, 11.73], [2.88, 1.48, 12.46], [4.27, 5.93, 13.15], [1.48, 5.93, 13.15], [0.0, 3.61, 13.29], [1.48, 1.3, 13.44], [4.27, 1.3, 13.44], [2.88, 5.74, 14.13], [2.88, 4.2, 14.85], [5.75, 7.49, 15.14], [2.88, 6.95, 15.35], [0.0, 2.38, 15.75], [2.88, 1.84, 15.96], [0.0, 5.14, 16.25], [0.0, 3.59, 16.97], [1.4, 0.2, 17.66], [4.35, 0.2, 17.66], [2.88, 5.72, 17.81], [4.35, 3.41, 17.95], [1.4, 3.41, 17.95], [0.0, 0.02, 18.64], [5.73, 6.33, 19.37], [2.87, 1.76, 19.63], [0.03, 1.23, 19.86], [2.81, 4.49, 20.3], [5.71, 3.96, 20.51], [2.81, 7.2, 20.75], [2.82, 5.69, 21.53], [4.05, 2.19, 22.05], [1.25, 2.55, 22.48], [0.02, 7.8, 22.19], [1.39, 5.5, 22.44], [4.3, 5.47, 22.4], [2.75, 2.05, 23.16], [2.5, 0.44, 23.56], [5.61, 4.12, 24.24], [3.21, 2.93, 24.6], [4.87, 7.29, 45.29], [3.61, 1.32, 44.78], [0.5, 7.04, 43.29], [3.37, 7.01, 43.35], [1.93, 1.21, 43.18], [1.93, 5.07, 43.36], [4.81, 3.1, 41.3], [3.29, 5.03, 41.34], [3.41, 1.11, 41.26], [4.78, 6.96, 41.35], [0.5, 3.1, 39.32], [3.38, 3.1, 39.32], [1.94, 5.08, 39.32], [1.93, 1.13, 39.32], [4.81, 7.02, 37.33], [3.36, 1.14, 37.33], [3.36, 5.06, 37.33], [4.81, 3.1, 37.33], [0.5, 7.02, 35.34], [3.38, 7.02, 35.34], [1.94, 1.16, 35.34], [1.93, 5.04, 35.34], [4.81, 3.1, 33.35], [3.36, 5.06, 33.36], [3.36, 1.14, 33.35], [4.81, 7.02, 33.36], [0.5, 3.1, 31.36], [3.38, 3.1, 31.37], [1.94, 5.08, 31.36], [1.93, 1.13, 31.37], [4.8, 6.96, 29.39], [3.41, 1.1, 29.43], [3.32, 5.03, 29.34], [4.81, 3.09, 29.38], [0.54, 7.02, 27.48], [3.41, 7.04, 27.37], [1.94, 1.17, 27.52], [2.0, 5.07, 27.29], [3.29, 1.24, 25.6], [4.94, 7.31, 25.49]], "largest_force_eV_per_A": 0.054}, "notes_on_the_results": {"warnings": ["Cu₃TaSe₄'s bare levels, and so the dipole, are those of its partly filled plane, and may be far from a real surface's. So may the line-up, where the crystals hardly bond.", "Alone, the slab of Cu₃TaSe₄ has rearranged, moving an atom of Cu by 3.9 Å. Its bare levels are that slab's, and the work is measured against it.", "The joined cell is the search's own, and wasn't started again from the lower bare film, so it may not be the lowest. A lower one would have a higher work, and could have another line-up and dipole.", "The comparison with measurements had each search's own bare slabs and joined cell, so it doesn't test a work that is found this way."]}, "run_times": ["structure search with the learned potential PET-MAD and D3 (92 atoms): 254 s on 16 vCPUs (Intel Xeon).", "r²SCAN+rVV10 potentials and edges of a bulk crystal in our DFT code, 2 runs (8 to 13 atoms): 5 to 6 s each on 16 vCPUs (AMD EPYC).", "HSE06 band edges of a bulk crystal in our DFT code, 2 runs (8 to 13 atoms): 12 to 21 s each on 16 vCPUs (AMD EPYC).", "r²SCAN+rVV10 relaxation of a slab in our DFT code, 3 runs (40 to 92 atoms): 34 to 654 s each on 16 vCPUs (AMD EPYC, Intel Xeon).", "r²SCAN+rVV10 single point of a slab in our DFT code, 3 runs (40 to 92 atoms): 29 to 269 s each on 16 vCPUs (AMD EPYC, Intel Xeon).", "r²SCAN+rVV10 relaxation of the film that starts from the table's slab in our DFT code (40 atoms): 69 s on 16 vCPUs (Intel Xeon).", "r²SCAN+rVV10 single point of the film that starts from the table's slab in our DFT code (40 atoms): 80 s on 16 vCPUs (Intel Xeon).", "HSE06 band edges of Ba₃V₂O₈, at listed points and over the zone, in our DFT code (13 atoms): 22 s on 16 vCPUs (AMD EPYC).", "HSE06 band edges of Cu₃TaSe₄, at listed points and over the zone, in our DFT code (8 atoms): 18 s on 16 vCPUs (AMD EPYC)."]}